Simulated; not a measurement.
{"material": "Cmcm NbB(111) on P-3m1 La₂O₂Se(0001)", "family": "metals on semiconductors and insulators", "design": {"substrate": "La2O2Se", "film": "NbB", "fit": 1}, "method": "One abrupt interface between two stoichiometric slabs in vacuum, at 0 K, with the film strained to the substrate. Indices are on the axes of each space group's standard setting. Each crystal was relaxed beforehand in r²SCAN+rVV10 in VASP. The learned potential PET-MAD ranked its faces and endings, and with D3 chose the arrangement, and but for magnetic metals and some other magnets set the film's thinning and inner displacements and each slab's far face, which DFT holds as they are. r²SCAN+rVV10 in our DFT code (PAW, 480 eV, dipole correction) relaxed up to 6 Å on each side of the interface, and the same atoms of each slab alone, for up to three pairs of endings. The values are those of the pair with the highest work of separation less the cost of its two cuts, which is the potential's less what the bare slabs gain in DFT. Band edges are those of the unstrained bulk crystals in HSE06, plus any spin–orbit shift from r²SCAN in VASP, lined up by the atoms' potentials in each slab's middle, and followed to the interface along any field there.", "check_against_measurements": {"summary": "The barriers were compared with published measurements on 249 pairs, whatever face was measured and with a pair's two barriers related by its measured gap, and were 0.45 eV off for electrons and 0.53 for holes (root mean square), with the largest misses on wide gaps. Their differences between two substrates under one metal beat predicting none, though for electrons only narrowly without the gaps of over 5 eV, but those between two metals on one substrate didn't: they were 0.44 eV off against 0.38, though 70% of those measured at 0.2 eV or more had the right sign. The works were compared with those of 62 pairs, mostly from liquid drops on ceramics or glass and then raised by 28% (the median by which the solid metals' calculated surface energies exceed their liquids' measured surface tensions), and were 0.76 J/m² too high on average, most of all on nitrides, SiC and diamond, and their differences were worse than predicting none (1.04 against 0.54 J/m²). The dipole is unchecked. Where two metals' barriers were calculated to differ by 0.65 eV or more, the measured difference was typically a third of that, so a ranking of metals is the calculation's, and may not hold in real contacts. The 25 electron barriers that were calculated at 0.6 eV or less, with 1.5 eV or more for holes, were 0.5 eV too low on average. About a fifth of the library was added after this comparison: most of its magnets, ordered alloys and semimetals, every crystal of over 24 atoms, and those with Pr, Nd or a noble gas. Eleven electron barriers with those metals, seven of them Cr's, were then 0.77 eV off, or 0.43 without Cr on BN, which was 2.2 eV too low. Three more were stopped unfinished.", "properties": {"electron barrier": {"bar": "missed, with an error in a change of substrate of 0.63 eV, against a bar of 0.40 and 1.31 for predicting no change", "least_change_taken_as_resolved": "0.65 eV"}, "hole barrier": {"bar": "missed, with an error in a change of substrate of 0.80 eV, against a bar of 0.40 and 1.71 for predicting no change", "least_change_taken_as_resolved": "0.8 eV"}}, "failed": {"a barrier's change between two metals on one substrate": "an error of 0.44 eV, against a bar of 0.40 and 0.38 for predicting no change", "work of separation": "an error in a change of 1.04 J/m², against a bar of 0.45 and 0.54 for predicting no change"}}, "known_limit": "Against measurements of liquid metals on crystals with a gap, this method's works of separation did worse than predicting no change. They are those of ideal, clean faces, and can be many times the measured ones, above all on diamond, SiC and nitrides.", "warnings": ["Nothing tests how far the two crystals would react in time, or whether this interface could be grown. Other faces, endings or oxygen contents can give very different values."], "caution": "Some of these results are doubtful; see the notes after them.", "substrate": {"formula": "La2O2Se", "space_group": "P-3m1", "lattice_lengths_A": [4.074, 4.074, 7.153], "face": "(0001)", "cells_in_the_ending": 1, "outer_planes_before_relaxing": "O, La at 0.6 Å, Se at 2.7 Å", "on_the_relaxed_bare_face": "each element's outermost atom lies at a depth of 0.0 Å for O, 0.6 Å for La and 2.6 Å for Se", "hse06_gap_eV": 3.26, "r2scan_rvv10_gap_without_spin_orbit_coupling_eV": 2.71, "spin_orbit_coupling_included": true, "bare_ionisation_energy_eV": 4.81, "bare_electron_affinity_eV": 1.55}, "film": {"formula": "NbB", "space_group": "Cmcm", "lattice_lengths_A": [3.292, 8.725, 3.164], "face": "(111)", "cells_in_the_ending": 1, "outer_planes_before_relaxing": "NbB, NbB at 0.7 Å, NbB at 2.3 Å, NbB at 3.0 Å", "on_the_relaxed_bare_face": "each element's outermost atom lies at a depth of 0.0 Å for B and 0.1 Å for Nb", "note": "The lattice lengths are the unstrained crystal's, and the bare levels the strained film's.", "bare_work_function_eV": 4.22}, "fit": "5 cells of NbB(111) on 7 of La₂O₂Se(0001), with [3-1-2] along [1-100], in 100.6 Å² and 225 atoms; the film is strained by +1.5% and −3.7% in the plane and +0.5% along its normal", "values": {"electron_barrier_eV": 1.05, "hole_barrier_eV": 2.21, "work_of_separation_J_per_m2": 1.92, "shortest_distance_across_A": 1.95, "interface_dipole_eV": 1.63}, "standard_errors": {}, "definitions": {"electron_barrier_eV": "The substrate's conduction edge less the Fermi level.", "hole_barrier_eV": "The Fermi level less the substrate's valence edge.", "work_of_separation_J_per_m2": "The energy to part the interface into two relaxed slabs, with the film still strained.", "shortest_distance_across_A": "The shortest distance between an atom of the substrate and one of the film.", "interface_dipole_eV": "How far joining raises the film's levels against the substrate's, from where a common vacuum level puts them."}, "search": ["the learned potential PET-MAD, with D3's dispersion, relaxed 32 placings, and has a work of separation of 2.25 J/m² for this one", "La₂O₂Se ends, before relaxing and in one cell of its face, in O, La at 0.6 Å, Se at 2.7 Å", "NbB ends, before relaxing and in one cell of its face, in NbB, NbB at 0.7 Å, NbB at 2.3 Å, NbB at 3.0 Å"], "other_endings": [], "bonding": "shortest distance across 1.95 Å (Nb–O, the film's atom first); contacts within 1.17 times their covalent radii and 0.7 Å of both atoms' shortest: Nb–O 7.0 per nm² at 1.95–2.28 Å, B–La 8.0 per nm² at 2.70–3.39 Å, Nb–La 3.0 per nm² at 3.28–3.48 Å", "structure": {"cell_A": [[0.0, 7.056, 0.0], [-14.259, -3.528, 0.0], [0.0, 0.0, 48.0]], "symbols": "O La Se La O O La Se La O O La Se La O O La Se La O O La Se La O O La Se La O O La Se La O O La Se La O O La Se La O O La Se La O O La Se La O O La Se La O O La Se La O O La Se La O O La Se La O O La Se La O O La Se La O O La Se La O O La Se La O O La Se La O O La Se La O B Nb Nb B B Nb Nb B B Nb Nb B B Nb Nb B B Nb Nb B B Nb Nb B B Nb Nb B B Nb Nb B B Nb Nb B B Nb Nb B B Nb Nb B B Nb Nb B B Nb Nb B B Nb Nb B B Nb Nb B B Nb Nb B B Nb Nb B B Nb Nb B B Nb Nb B B Nb Nb B B Nb Nb B B Nb Nb B B Nb Nb B B Nb Nb B B Nb Nb B B Nb Nb B B Nb Nb B B Nb Nb B B Nb Nb B B Nb Nb B", "substrate_atoms": 105, "positions_from_the_learned_potential_A": [[-12.22, 2.35, 7.34], [-10.19, 1.18, 7.88], [-12.22, 0.0, 9.96], [-12.22, 2.35, 12.04], [-10.18, 1.18, 12.67], [-12.22, 2.35, 14.44], [-10.18, 1.18, 15.07], [-12.22, -0.0, 17.13], [-12.22, 2.35, 19.19], [-10.18, 1.18, 19.82], [-12.22, 2.35, 21.59], [-10.19, 1.17, 22.18], [-12.12, 0.03, 24.3], [-12.09, 2.41, 26.29], [-10.21, 1.0, 26.91], [-8.15, 2.35, 7.34], [-6.11, 1.18, 7.88], [-8.15, 0.0, 9.96], [-8.15, 2.35, 12.04], [-6.11, 1.18, 12.67], [-8.15, 2.35, 14.44], [-6.11, 1.18, 15.07], [-8.15, -0.0, 17.13], [-8.15, 2.35, 19.19], [-6.11, 1.18, 19.82], [-8.15, 2.35, 21.59], [-6.1, 1.19, 22.2], [-8.2, -0.03, 24.32], [-8.19, 2.3, 26.3], [-4.55, 0.78, 27.05], [-10.19, -1.18, 7.34], [-8.15, 4.7, 7.88], [-10.19, 3.53, 9.96], [-10.18, -1.18, 12.04], [-8.15, 4.7, 12.67], [-10.18, -1.18, 14.44], [-8.15, 4.7, 15.07], [-10.18, 3.53, 17.13], [-10.18, -1.18, 19.19], [-8.15, 4.7, 19.82], [-10.18, -1.18, 21.59], [-8.12, 4.71, 22.2], [-10.14, 3.53, 24.36], [-10.12, -1.31, 26.46], [-7.84, 4.46, 26.97], [-4.08, 2.35, 7.34], [-2.04, 1.18, 7.88], [-4.07, 0.0, 9.96], [-4.07, 2.35, 12.04], [-2.04, 1.18, 12.67], [-4.07, 2.35, 14.44], [-2.04, 1.18, 15.07], [-4.07, -0.0, 17.13], [-4.07, 2.35, 19.19], [-2.04, 1.18, 19.82], [-4.07, 2.35, 21.59], [-2.06, 1.17, 22.2], [-4.16, 0.01, 24.12], [-3.72, 2.96, 26.54], [-1.76, 1.58, 27.17], [-6.11, -1.18, 7.34], [-4.08, 4.7, 7.88], [-6.11, 3.53, 9.96], [-6.11, -1.18, 12.04], [-4.07, 4.7, 12.67], [-6.11, -1.18, 14.44], [-4.07, 4.7, 15.07], [-6.11, 3.53, 17.13], [-6.11, -1.18, 19.19], [-4.07, 4.7, 19.82], [-6.11, -1.18, 21.59], [-4.07, 4.7, 22.2], [-6.06, 3.5, 24.4], [-6.12, -0.93, 26.36], [-4.29, 5.1, 27.16], [-0.0, 2.35, 7.34], [-12.22, -2.35, 7.88], [-0.0, 0.0, 9.96], [-0.0, 2.35, 12.04], [-12.22, -2.35, 12.67], [-0.0, 2.35, 14.44], [-12.22, -2.35, 15.07], [0.0, 0.0, 17.13], [-0.0, 2.35, 19.19], [-12.22, -2.35, 19.82], [-0.0, 2.35, 21.59], [-12.25, -2.34, 22.19], [-0.02, -0.0, 24.38], [-14.26, -0.88, 26.25], [-12.49, -2.38, 26.93], [-2.04, 5.88, 7.34], [-0.0, 4.7, 7.88], [-2.04, 3.53, 9.96], [-2.04, 5.88, 12.04], [-0.0, 4.7, 12.67], [-2.04, 5.88, 14.44], [-0.0, 4.7, 15.07], [-2.04, 3.53, 17.13], [-2.04, 5.88, 19.19], [-0.0, 4.7, 19.82], [-2.04, 5.88, 21.59], [-0.02, 4.72, 22.2], [-2.02, 3.55, 24.12], [-2.39, -0.56, 26.42], [-1.53, 4.39, 27.04], [-11.44, 3.27, 40.66], [-0.95, 5.4, 40.58], [-12.33, 1.13, 40.05], [-13.18, 3.33, 40.01], [-10.46, 1.08, 38.56], [-11.31, 3.28, 38.34], [-14.18, 2.51, 37.91], [-12.18, 1.17, 37.7], [-12.31, 2.45, 36.34], [-10.3, 1.11, 36.15], [-13.17, 0.34, 35.68], [-14.01, 2.53, 35.48], [-11.28, 0.28, 34.12], [-12.13, 2.47, 33.93], [-0.74, 5.23, 33.46], [-12.99, 0.37, 33.27], [-13.13, 1.64, 31.91], [-11.12, 0.3, 31.71], [-11.14, 3.07, 31.27], [-0.56, 5.26, 31.07], [-12.07, -0.5, 29.67], [-12.94, 1.71, 29.57], [-12.82, -2.55, 28.92], [-10.9, 3.12, 28.97], [-8.59, -0.26, 40.66], [-12.35, -1.66, 40.58], [-9.48, 4.66, 40.05], [-10.33, -0.2, 40.01], [-7.61, 4.61, 38.56], [-8.46, -0.25, 38.34], [-11.33, -1.02, 37.91], [-9.33, 4.7, 37.7], [-9.46, -1.08, 36.34], [-7.45, 4.64, 36.15], [-10.32, 3.87, 35.68], [-11.16, -1.0, 35.48], [-8.43, 3.81, 34.12], [-9.28, -1.06, 33.93], [-12.15, -1.83, 33.47], [-10.14, 3.89, 33.29], [-10.28, -1.89, 31.95], [-8.27, 3.82, 31.71], [-8.28, -0.47, 31.25], [-11.99, -1.8, 31.07], [-9.25, 3.0, 29.67], [-10.09, -1.81, 29.66], [-10.11, 0.96, 28.96], [-8.12, -0.41, 28.9], [-5.73, 3.27, 40.66], [-9.5, 1.87, 40.58], [-6.63, 1.13, 40.05], [-7.48, 3.33, 40.01], [-4.76, 1.08, 38.56], [-5.6, 3.28, 38.34], [-8.48, 2.51, 37.91], [-6.48, 1.17, 37.7], [-6.61, 2.45, 36.34], [-4.6, 1.11, 36.15], [-7.46, 0.34, 35.68], [-8.31, 2.53, 35.48], [-5.58, 0.28, 34.12], [-6.43, 2.47, 33.93], [-9.29, 1.7, 33.47], [-7.29, 0.36, 33.27], [-7.42, 1.63, 31.92], [-5.42, 0.28, 31.69], [-5.45, 3.05, 31.26], [-9.14, 1.72, 31.06], [-6.43, -0.57, 29.58], [-7.27, 1.67, 29.58], [-7.38, 4.42, 28.94], [-5.36, 3.0, 28.99], [-2.88, -0.26, 40.66], [-6.65, 5.4, 40.58], [-3.78, 4.66, 40.05], [-4.63, -0.2, 40.01], [-1.9, 4.61, 38.56], [-2.75, -0.25, 38.34], [-5.63, -1.02, 37.91], [-3.63, 4.7, 37.7], [-3.76, 5.97, 36.34], [-1.75, 4.64, 36.15], [-4.61, 3.87, 35.68], [-5.46, -1.0, 35.48], [-2.73, 3.81, 34.12], [-3.58, 5.99, 33.93], [-6.43, 5.22, 33.45], [-4.43, 3.89, 33.26], [-4.57, 5.15, 31.86], [-2.57, 3.81, 31.68], [-2.6, -0.48, 31.28], [-6.27, 5.24, 31.0], [-3.59, 2.96, 29.61], [-4.42, 5.15, 29.33], [-4.48, 0.87, 29.0], [-2.42, -0.51, 29.1], [-0.03, 3.27, 40.66], [-3.8, 1.87, 40.58], [-0.92, 1.13, 40.05], [-1.77, 3.33, 40.01], [-13.31, -2.45, 38.56], [-14.16, -0.25, 38.34], [-2.78, 2.51, 37.91], [-0.77, 1.17, 37.7], [-0.9, 2.45, 36.34], [-13.15, -2.42, 36.15], [-1.76, 0.34, 35.68], [-2.61, 2.53, 35.48], [-14.14, -3.25, 34.12], [-0.73, 2.47, 33.93], [-3.59, 1.7, 33.45], [-1.58, 0.37, 33.27], [-1.72, 1.63, 31.86], [-13.98, -3.22, 31.69], [-14.0, -0.48, 31.25], [-3.4, 1.72, 31.01], [-0.68, 6.52, 29.65], [-1.57, 1.65, 29.32], [-1.49, 4.44, 28.98], [-13.75, -0.4, 28.98]], "relaxed_positions_A": [[-12.22, 2.35, 7.34], [-10.19, 1.18, 7.88], [-12.22, 0.0, 9.96], [-12.22, 2.35, 12.04], [-10.18, 1.18, 12.67], [-12.22, 2.35, 14.44], [-10.18, 1.18, 15.07], [-12.22, 0.0, 17.13], [-12.22, 2.35, 19.19], [-10.18, 1.18, 19.82], [-12.22, 2.35, 21.59], [-10.18, 1.17, 22.2], [-12.14, 0.03, 24.31], [-12.12, 2.41, 26.33], [-10.22, 1.03, 26.94], [-8.15, 2.35, 7.34], [-6.11, 1.18, 7.88], [-8.15, 0.0, 9.96], [-8.15, 2.35, 12.04], [-6.11, 1.18, 12.67], [-8.15, 2.35, 14.44], [-6.11, 1.18, 15.07], [-8.15, 0.0, 17.13], [-8.15, 2.35, 19.19], [-6.11, 1.18, 19.82], [-8.15, 2.35, 21.59], [-6.1, 1.19, 22.22], [-8.19, -0.01, 24.33], [-8.2, 2.33, 26.36], [-4.52, 0.7, 27.08], [-10.19, -1.18, 7.34], [-8.15, 4.7, 7.88], [-10.19, 3.53, 9.96], [-10.18, -1.18, 12.04], [-8.15, 4.7, 12.67], [-10.18, -1.18, 14.44], [-8.15, 4.7, 15.07], [-10.18, 3.53, 17.13], [-10.18, -1.18, 19.19], [-8.15, 4.7, 19.82], [-10.18, -1.18, 21.59], [-8.11, 4.71, 22.22], [-10.16, 3.52, 24.35], [-10.17, -1.29, 26.46], [-7.91, 4.49, 26.99], [-4.08, 2.35, 7.34], [-2.04, 1.18, 7.88], [-4.07, 0.0, 9.96], [-4.07, 2.35, 12.04], [-2.04, 1.18, 12.67], [-4.07, 2.35, 14.44], [-2.04, 1.18, 15.07], [-4.07, 0.0, 17.13], [-4.07, 2.35, 19.19], [-2.04, 1.18, 19.82], [-4.07, 2.35, 21.59], [-2.05, 1.18, 22.22], [-4.13, 0.04, 24.13], [-3.73, 2.89, 26.5], [-1.77, 1.52, 27.17], [-6.11, -1.18, 7.34], [-4.08, 4.7, 7.88], [-6.11, 3.53, 9.96], [-6.11, -1.18, 12.04], [-4.07, 4.7, 12.67], [-6.11, -1.18, 14.44], [-4.07, 4.7, 15.07], [-6.11, 3.53, 17.13], [-6.11, -1.18, 19.19], [-4.07, 4.7, 19.82], [-6.11, -1.18, 21.59], [-4.06, 4.71, 22.22], [-6.08, 3.52, 24.39], [-6.08, -1.01, 26.35], [-4.26, 5.03, 27.13], [-0.0, 2.35, 7.34], [-12.22, -2.35, 7.88], [-0.0, 0.0, 9.96], [0.0, 2.35, 12.04], [-12.22, -2.35, 12.67], [0.0, 2.35, 14.44], [-12.22, -2.35, 15.07], [0.0, 0.0, 17.13], [0.0, 2.35, 19.19], [-12.22, -2.35, 19.82], [0.0, 2.35, 21.59], [-12.25, -2.35, 22.22], [-0.02, -0.01, 24.36], [-14.27, -0.94, 26.27], [-12.47, -2.4, 26.93], [-2.04, 5.88, 7.34], [-0.0, 4.7, 7.88], [-2.04, 3.53, 9.96], [-2.04, 5.88, 12.04], [0.0, 4.7, 12.67], [-2.04, 5.88, 14.44], [0.0, 4.7, 15.07], [-2.04, 3.53, 17.13], [-2.04, 5.88, 19.19], [0.0, 4.7, 19.82], [-2.04, 5.88, 21.59], [-0.02, 4.72, 22.22], [-2.02, 3.57, 24.12], [-2.37, -0.64, 26.43], [-1.58, 4.28, 27.06], [-11.44, 3.25, 40.71], [-0.95, 5.38, 40.62], [-12.33, 1.12, 40.09], [-13.18, 3.32, 40.05], [-10.46, 1.07, 38.61], [-11.31, 3.26, 38.39], [-14.18, 2.49, 37.96], [-12.18, 1.16, 37.75], [-12.31, 2.43, 36.38], [-10.3, 1.09, 36.19], [-13.17, 0.32, 35.72], [-14.01, 2.51, 35.53], [-11.28, 0.26, 34.17], [-12.13, 2.45, 33.98], [-0.74, 5.21, 33.52], [-13.0, 0.35, 33.31], [-13.12, 1.62, 31.97], [-11.12, 0.28, 31.77], [-11.14, 3.05, 31.32], [-0.56, 5.25, 31.12], [-12.06, -0.51, 29.68], [-12.92, 1.69, 29.63], [-12.82, -2.57, 28.98], [-10.93, 3.09, 29.03], [-8.59, -0.28, 40.71], [-12.35, -1.68, 40.62], [-9.48, 4.65, 40.09], [-10.33, -0.21, 40.05], [-7.61, 4.59, 38.61], [-8.46, -0.27, 38.39], [-11.33, -1.03, 37.96], [-9.33, 4.69, 37.75], [-9.46, -1.1, 36.38], [-7.45, 4.62, 36.19], [-10.32, 3.85, 35.72], [-11.16, -1.02, 35.53], [-8.43, 3.79, 34.17], [-9.28, -1.08, 33.98], [-12.15, -1.84, 33.53], [-10.14, 3.88, 33.32], [-10.27, -1.91, 32.0], [-8.26, 3.8, 31.77], [-8.27, -0.49, 31.31], [-11.99, -1.81, 31.12], [-9.25, 2.97, 29.7], [-10.09, -1.84, 29.69], [-10.11, 0.92, 29.03], [-8.15, -0.43, 28.98], [-5.73, 3.25, 40.71], [-9.5, 1.85, 40.62], [-6.63, 1.12, 40.09], [-7.48, 3.32, 40.05], [-4.76, 1.07, 38.61], [-5.6, 3.26, 38.39], [-8.48, 2.49, 37.96], [-6.48, 1.16, 37.75], [-6.61, 2.43, 36.38], [-4.6, 1.09, 36.19], [-7.46, 0.32, 35.72], [-8.31, 2.51, 35.53], [-5.58, 0.26, 34.17], [-6.43, 2.45, 33.98], [-9.3, 1.68, 33.53], [-7.29, 0.34, 33.31], [-7.41, 1.61, 31.98], [-5.42, 0.25, 31.74], [-5.43, 3.03, 31.29], [-9.14, 1.71, 31.12], [-6.41, -0.59, 29.62], [-7.27, 1.64, 29.64], [-7.37, 4.4, 29.0], [-5.41, 2.99, 29.01], [-2.88, -0.28, 40.71], [-6.65, 5.38, 40.62], [-3.78, 4.65, 40.09], [-4.63, -0.21, 40.05], [-1.9, 4.59, 38.61], [-2.75, -0.27, 38.39], [-5.63, -1.03, 37.96], [-3.63, 4.69, 37.75], [-3.76, 5.96, 36.38], [-1.75, 4.62, 36.19], [-4.61, 3.85, 35.72], [-5.46, -1.02, 35.53], [-2.73, 3.79, 34.17], [-3.58, 5.98, 33.98], [-6.44, 5.21, 33.51], [-4.44, 3.88, 33.3], [-4.55, 5.13, 31.92], [-2.56, 3.79, 31.72], [-2.59, -0.5, 31.32], [-6.27, 5.22, 31.06], [-3.57, 2.93, 29.64], [-4.43, 5.11, 29.4], [-4.48, 0.85, 29.02], [-2.43, -0.54, 29.13], [-0.03, 3.25, 40.71], [-3.8, 1.85, 40.62], [-0.92, 1.12, 40.09], [-1.77, 3.32, 40.05], [-13.31, -2.46, 38.61], [-14.16, -0.27, 38.39], [-2.78, 2.49, 37.96], [-0.77, 1.16, 37.75], [-0.9, 2.43, 36.38], [-13.15, -2.44, 36.19], [-1.76, 0.32, 35.72], [-2.61, 2.51, 35.53], [-14.14, -3.26, 34.17], [-0.73, 2.45, 33.98], [-3.59, 1.68, 33.51], [-1.58, 0.36, 33.3], [-1.71, 1.61, 31.91], [-13.98, -3.23, 31.74], [-13.99, -0.48, 31.29], [-3.41, 1.7, 31.06], [-0.68, 6.5, 29.68], [-1.56, 1.61, 29.36], [-1.48, 4.43, 29.02], [-13.74, -0.43, 28.99]], "largest_force_eV_per_A": 0.025}, "notes_on_the_results": {"warnings": ["The joined cell has rearranged, moving an atom of O in La₂O₂Se by 1.7 Å, and another search could end elsewhere."]}, "run_times": ["structure search with the learned potential PET-MAD and D3 (225 atoms): 453 s on 16 vCPUs (AMD EPYC).", "r²SCAN+rVV10 potentials and edges of a bulk crystal in our DFT code (5 atoms): 5 s on 16 vCPUs (AMD EPYC).", "HSE06 band edges of a bulk crystal in our DFT code (5 atoms): 7 s on 16 vCPUs (AMD EPYC).", "r²SCAN+rVV10 relaxation of a slab in our DFT code, 3 runs (105 to 225 atoms): 68 to 1,069 s each on 16 vCPUs (AMD EPYC, Intel Xeon).", "r²SCAN+rVV10 single point of a slab in our DFT code (225 atoms): 308 s on 60 vCPUs (Intel Xeon).", "r²SCAN+rVV10 single point of a slab in our DFT code, 2 runs (105 to 120 atoms): 86 to 149 s each on 16 vCPUs (AMD EPYC)."]}